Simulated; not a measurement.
{"formula": "Ca6Zn16N", "space_group": "Im-3m", "property": "Bader charges", "method": {"name": "r²SCAN, with Bader's analysis of the density", "program": "our DFT code", "known_error": "In our tests on over 100 crystals, our DFT code's and VASP's mean charges of an element differed by 0.01 e in the median, and by about 0.3 e at most, in perchlorates, where our DFT code's match a calculation with all the electrons."}, "notes": ["Sites are numbered by element in the order of the structure's list, and are given only where an element's atoms differ by 0.05 e or more.", "A Bader charge is not an oxidation state: in a salt it's usually smaller, and in an alloy it also counts how the atoms share the space.", "Our own script averages the atoms' charges, and gives any maximum of the density on a bond between two like atoms of a non-metal or metalloid to those atoms.", "Electrons between the atoms, as in an electride, count as an atom's unless the density has a maximum there."], "values": {"mean_charges_e": {"Ca": 1.34, "Zn": -0.38, "N": -2.03}, "charges_of_unlike_sites_e": {"Zn1": -0.58, "Zn2": -0.31}, "mean_basin_volumes_Å3": {"Ca": 13.7, "Zn": 19.2, "N": 19.3}}, "structure": {"cell": {"a": 9.352}, "sites": [["Ca", "12e", 0.2561, 0, 0], ["Zn", "8c", 0.25, 0.25, 0.25], ["Zn", "24h", 0, 0.3377, 0.3377], ["N", "2a", 0, 0, 0]], "relaxed_in": "r²SCAN", "starting_structure": "a guess, made by putting other elements into another crystal's structure, and relaxing or resizing it with learned potentials"}, "ground_state": {"method": "r²SCAN", "program": "our DFT code", "energy_above_hull_meV_per_atom": 11, "magnetic_order": "none"}, "run_times": {"this_property": ["Our DFT code, r²SCAN single point with Bader charges (23 atoms, 6×6×6 k-mesh): 49 s on 4 vCPUs (Intel Xeon)."]}}